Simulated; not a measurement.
{"material": "F-43m GaN(100) on R-3m CuInO₂(01-12)", "family": "junctions of semiconductors and insulators", "design": {"substrate": "CuInO2", "film": "GaN F-43m", "fit": 1}, "method": "One abrupt interface between two stoichiometric slabs in vacuum, at 0 K, with the film strained to the substrate. Indices are on the axes of each space group's standard setting. Each crystal was relaxed beforehand in r²SCAN+rVV10 in VASP. The learned potential PET-MAD ranked its faces and endings, and with D3 chose the arrangement, and but for magnetic metals and some other magnets set the film's thinning and inner displacements and each slab's far face, which DFT holds as they are. r²SCAN+rVV10 in our DFT code (PAW, 480 eV, dipole correction) relaxed up to 6 Å on each side of the interface, and the same atoms of each slab alone, for up to three pairs of endings. The values are those of the pair with the highest work of separation less the cost of its two cuts, which is the potential's less what the bare slabs gain in DFT. Band edges are those of the unstrained bulk crystals in HSE06, plus any spin–orbit shift from r²SCAN in VASP, lined up by the atoms' potentials in each slab's middle, and followed to the interface along any field there.", "check_against_measurements": {"summary": "The valence offsets were compared with published measurements on 103 pairs, whatever face was measured, and the conduction offsets on 40, many of them derived from measured gaps. They were 0.91 and 0.93 eV off (root mean square). Half of the valence offsets were within 0.38 eV, but 19 missed by over 1 eV, and the worst by 3.9 eV. Sorted afterwards, those with a face that is said to be made neutral by a partly filled plane, or with a warning of a field, did no better than predicting no change, and those with a gap of over 6 eV were about 1.2 eV off. The work and the dipole are unchecked. About a fifth of the library was added after this comparison: most of its magnets, ordered alloys and semimetals, every crystal of over 24 atoms, and those with Pr, Nd or a noble gas.", "properties": {"valence offset": {"bar": "missed, with a mean error in a change of 0.92 eV, against a bar of 0.35 and 1.76 for predicting no change", "least_change_taken_as_resolved": "0.95 eV"}, "conduction offset": {"bar": "missed, with a mean error in a change of 0.70 eV, against a bar of 0.35 and 1.42 for predicting no change", "least_change_taken_as_resolved": "0.95 eV"}}}, "known_limit": "Our DFT code often warns that a k-mesh, which is shifted off Γ, lacks the crystal's symmetry. For 107 bulk crystals with that warning, the HSE06 gaps were within 0.1 eV of VASP's. Its effect on the slabs is untested.", "warnings": ["Nothing tests how far the two crystals would react in time, or whether this interface could be grown. Other faces, endings or oxygen contents can give very different values."], "caution": "Some of these results are doubtful; see the notes after them.", "substrate": {"formula": "CuInO2", "space_group": "R-3m", "lattice_lengths_A": [3.299, 3.299, 17.358], "face": "(01-12)", "cells_in_the_ending": 1, "outer_planes_before_relaxing": "O, CuIn at 0.6 Å, O at 1.1 Å, O at 2.7 Å", "on_the_relaxed_bare_face": "each element's outermost atom lies at a depth of 0.0 Å for O, 0.6 Å for Cu and 0.6 Å for In", "hse06_gap_eV": 1.69, "r2scan_rvv10_gap_without_spin_orbit_coupling_eV": 0.66, "spin_orbit_coupling_included": true, "bare_ionisation_energy_eV": 5.67, "bare_electron_affinity_eV": 3.99}, "film": {"formula": "GaN", "space_group": "F-43m", "lattice_lengths_A": [4.497, 4.497, 4.497], "face": "(100)", "cells_in_the_ending": 2, "outer_planes_before_relaxing": "N, Ga₂ at 1.1 Å, N₂ at 2.2 Å", "on_the_relaxed_bare_face": "each element's outermost atom lies at a depth of 0.0 Å for N and 1.2 Å for Ga", "note": "The lattice lengths are the unstrained crystal's, and the bare levels the strained film's.", "hse06_gap_eV": 3.0, "r2scan_rvv10_gap_without_spin_orbit_coupling_eV": 2.14, "spin_orbit_coupling_included": true, "bare_ionisation_energy_eV": 9.26, "bare_electron_affinity_eV": 6.26}, "fit": "4 cells of GaN(100) on 2 of CuInO₂(01-12), with [01-1] along [01-1-1], in 40.2 Å² and 144 atoms; the film is strained by +3.8% and −4.2% in the plane and +0.3% along its normal", "values": {"valence_offset_eV": 0.06, "conduction_offset_eV": 1.38, "work_of_separation_J_per_m2": 3.42, "shortest_distance_across_A": 1.82, "interface_dipole_eV": 3.66, "alignment": "between types I and II, as the two valence edges are nearly level"}, "standard_errors": {"valence_offset_eV": 0.07, "conduction_offset_eV": 0.07, "interface_dipole_eV": 0.07}, "definitions": {"valence_offset_eV": "The film's valence edge less the substrate's.", "conduction_offset_eV": "The film's conduction edge less the substrate's.", "work_of_separation_J_per_m2": "The energy to part the interface into two relaxed slabs, with the film still strained.", "shortest_distance_across_A": "The shortest distance between an atom of the substrate and one of the film.", "interface_dipole_eV": "How far joining raises the film's levels against the substrate's, from where a common vacuum level puts them.", "standard_errors": "Rough allowances for tied endings, a field in a slab, charge in r²SCAN's bands or a semimetal's gap on the k-mesh. They aren't statistical, and leave out the method's own error."}, "search": ["the learned potential PET-MAD, with D3's dispersion, relaxed 32 placings of 2 pairs of endings, and has a work of separation of 3.15 J/m² for this one", "CuInO₂ ends, before relaxing and in one cell of its face, in O, CuIn at 0.6 Å, O at 1.1 Å, O at 2.7 Å", "GaN(100) is made neutral by a partly filled outer plane, and ends, before relaxing and in 2 cells of its face, in N, Ga₂ at 1.1 Å, N₂ at 2.2 Å"], "other_endings": ["in the same DFT with GaN ending in Ga, N₂ at 1.1 Å, Ga₂ at 2.2 Å, which ranks 0.87 J/m² behind: valence offset +0.15 eV, conduction offset +1.46 eV, dipole −0.03 eV and work of separation 2.22 J/m², with a bare ionisation energy of 5.49 eV for GaN and Ga–O nearest across (its joined cell's furthest atom, of Cu, moved 1.98 Å; less sure, for a field in a slab, a rearranged joined cell and the start of a reaction or of mixing)"], "bonding": "shortest distance across 1.82 Å (N–Cu, the film's atom first); contacts within 1.17 times their covalent radii and 0.7 Å of both atoms' shortest: N–Cu 2.5 per nm² at 1.82 Å, Ga–O 10.0 per nm² at 1.83–1.91 Å, N–In 5.0 per nm² at 2.15–2.19 Å", "structure": {"cell_A": [[0.0, 6.091, 0.0], [-6.599, 0.0, 0.0], [0.0, 0.0, 57.6]], "symbols": "O Cu In O O Cu In O O Cu In O O Cu In O O Cu In O O Cu In O O Cu In O O Cu In O O Cu In O O Cu In O O Cu In O O Cu In O O Cu In O O Cu In O O Cu In O O Cu In O O Cu In O O Cu In O N Ga Ga N N Ga Ga N N Ga Ga N N Ga Ga N N Ga Ga N N Ga Ga N N Ga Ga N N Ga Ga N N Ga Ga N N Ga Ga N N Ga Ga N N Ga Ga N N Ga Ga N N Ga Ga N N Ga Ga N N Ga Ga N N Ga Ga N N Ga Ga N", "substrate_atoms": 72, "positions_from_the_learned_potential_A": [[-0.0, 0.64, 6.78], [-6.6, 5.0, 7.38], [-1.65, 1.77, 7.38], [-6.6, 3.21, 7.8], [-1.65, 1.6, 9.53], [-1.65, 5.95, 10.09], [-0.0, 2.92, 9.99], [-1.65, 4.2, 10.59], [-0.0, 2.47, 12.14], [-0.0, 0.73, 12.71], [-1.65, 3.78, 12.71], [-0.0, 5.08, 13.29], [-1.65, 3.36, 14.85], [-1.65, 1.62, 15.43], [-0.0, 4.67, 15.43], [-1.65, 5.98, 16.0], [-0.0, 4.26, 17.57], [-0.0, 2.52, 18.14], [-1.65, 5.56, 18.14], [-0.0, 0.78, 18.71], [-1.65, 5.15, 20.28], [-1.65, 3.41, 20.85], [-0.0, 0.37, 20.85], [-1.65, 1.67, 21.43], [-0.0, 6.04, 23.0], [-0.0, 4.3, 23.57], [-1.65, 1.26, 23.57], [-3.3, 2.57, 24.14], [-1.63, 0.81, 25.69], [-1.6, 5.21, 26.44], [-0.01, 2.22, 26.26], [-1.68, 3.46, 27.04], [-6.54, 1.64, 28.25], [-3.97, 5.76, 28.81], [-1.69, 2.48, 29.1], [-3.32, 5.84, 30.61], [-3.3, 0.64, 6.78], [-3.3, 5.0, 7.38], [-4.95, 1.77, 7.38], [-3.3, 3.21, 7.8], [-4.95, 1.6, 9.53], [-4.95, 5.95, 10.09], [-3.3, 2.92, 9.99], [-4.95, 4.2, 10.59], [-3.3, 2.47, 12.14], [-3.3, 0.73, 12.71], [-4.95, 3.78, 12.71], [-3.3, 5.08, 13.29], [-4.95, 3.36, 14.85], [-4.95, 1.62, 15.43], [-3.3, 4.67, 15.43], [-4.95, 5.98, 16.0], [-3.3, 4.26, 17.57], [-3.3, 2.52, 18.14], [-4.95, 5.56, 18.14], [-3.3, 0.78, 18.71], [-4.95, 5.15, 20.28], [-4.95, 3.41, 20.85], [-3.3, 0.37, 20.85], [-4.95, 1.67, 21.43], [-3.3, 6.04, 23.0], [-3.3, 4.3, 23.57], [-4.95, 1.26, 23.57], [-6.6, 2.57, 24.14], [-4.98, 0.84, 25.69], [-4.97, 5.26, 26.47], [-3.29, 2.16, 26.25], [-4.93, 3.49, 26.89], [-3.37, 1.45, 28.19], [-6.32, 5.74, 28.69], [-4.93, 2.9, 29.05], [-0.0, 2.78, 30.59], [-4.95, 1.42, 50.82], [-3.0, 4.29, 49.64], [-3.61, 1.24, 49.64], [-3.32, 5.82, 48.49], [-3.29, 2.77, 48.49], [-4.95, 5.8, 47.39], [-1.65, 5.84, 47.4], [-4.95, 1.26, 46.24], [-1.66, 1.25, 46.22], [-3.3, 4.3, 45.15], [-3.3, 1.26, 45.15], [-3.3, 5.82, 43.97], [-3.3, 2.78, 43.97], [-1.65, 2.78, 42.89], [-4.95, 2.78, 42.89], [-4.95, 1.26, 41.71], [-1.65, 1.26, 41.71], [-3.3, 4.3, 40.64], [-3.3, 1.26, 40.64], [-3.3, 5.82, 39.46], [-3.3, 2.78, 39.46], [-4.95, 5.82, 38.38], [-1.65, 5.82, 38.38], [-4.95, 1.26, 37.2], [-1.65, 1.26, 37.2], [-3.3, 4.3, 36.13], [-3.31, 1.26, 36.13], [-3.31, 5.83, 34.96], [-3.31, 2.77, 34.96], [-1.65, 2.77, 33.89], [-4.96, 2.78, 33.89], [-4.96, 1.26, 32.7], [-1.65, 1.26, 32.69], [-6.59, 1.16, 31.61], [-3.32, 1.28, 31.64], [-3.29, 2.85, 30.48], [-1.65, 4.47, 50.82], [-6.3, 1.24, 49.64], [-0.31, 4.29, 49.64], [-0.02, 2.77, 48.49], [-6.59, 5.82, 48.49], [-1.65, 2.76, 47.39], [-4.95, 2.8, 47.4], [-1.66, 4.3, 46.24], [-4.95, 4.3, 46.22], [-0.01, 1.26, 45.15], [-0.01, 4.3, 45.15], [-0.01, 2.78, 43.97], [-0.01, 5.82, 43.97], [-4.95, 5.82, 42.89], [-1.65, 5.82, 42.89], [-1.65, 4.3, 41.71], [-4.95, 4.3, 41.71], [-0.01, 1.26, 40.64], [-0.01, 4.3, 40.64], [-0.01, 2.78, 39.46], [-0.01, 5.82, 39.46], [-1.65, 2.78, 38.38], [-4.95, 2.78, 38.38], [-1.65, 4.3, 37.2], [-4.95, 4.3, 37.2], [-0.0, 1.26, 36.14], [-0.0, 4.31, 36.13], [-0.01, 2.78, 34.96], [-0.0, 5.83, 34.96], [-4.95, 5.83, 33.89], [-1.66, 5.84, 33.89], [-1.65, 4.3, 32.74], [-4.95, 4.3, 32.72], [-3.28, 4.33, 31.67], [-0.01, 4.35, 31.66], [-0.13, 5.76, 30.46]], "relaxed_positions_A": [[-0.0, 0.64, 6.78], [-6.6, 5.0, 7.38], [-1.65, 1.77, 7.38], [-6.6, 3.21, 7.8], [-1.65, 1.6, 9.53], [-1.65, 5.95, 10.09], [-0.0, 2.92, 9.99], [-1.65, 4.2, 10.59], [0.0, 2.47, 12.14], [0.0, 0.73, 12.71], [-1.65, 3.78, 12.71], [0.0, 5.08, 13.29], [-1.65, 3.36, 14.85], [-1.65, 1.62, 15.43], [0.0, 4.67, 15.43], [-1.65, 5.98, 16.0], [0.0, 4.26, 17.57], [0.0, 2.52, 18.14], [-1.65, 5.56, 18.14], [0.0, 0.78, 18.71], [-1.65, 5.15, 20.28], [-1.65, 3.41, 20.85], [0.0, 0.37, 20.85], [-1.65, 1.67, 21.43], [0.0, 6.04, 23.0], [0.0, 4.3, 23.57], [-1.65, 1.26, 23.57], [-3.3, 2.57, 24.14], [-1.63, 0.83, 25.7], [-1.61, 5.22, 26.45], [-0.02, 2.23, 26.26], [-1.68, 3.48, 27.04], [-6.54, 1.63, 28.26], [-3.95, 5.77, 28.81], [-1.69, 2.5, 29.1], [-3.3, 5.83, 30.63], [-3.3, 0.64, 6.78], [-3.3, 5.0, 7.38], [-4.95, 1.77, 7.38], [-3.3, 3.21, 7.8], [-4.95, 1.6, 9.53], [-4.95, 5.95, 10.09], [-3.3, 2.92, 9.99], [-4.95, 4.2, 10.59], [-3.3, 2.47, 12.14], [-3.3, 0.73, 12.71], [-4.95, 3.78, 12.71], [-3.3, 5.08, 13.29], [-4.95, 3.36, 14.85], [-4.95, 1.62, 15.43], [-3.3, 4.67, 15.43], [-4.95, 5.98, 16.0], [-3.3, 4.26, 17.57], [-3.3, 2.52, 18.14], [-4.95, 5.56, 18.14], [-3.3, 0.78, 18.71], [-4.95, 5.15, 20.28], [-4.95, 3.41, 20.85], [-3.3, 0.37, 20.85], [-4.95, 1.67, 21.43], [-3.3, 6.04, 23.0], [-3.3, 4.3, 23.57], [-4.95, 1.26, 23.57], [-6.6, 2.57, 24.14], [-4.98, 0.85, 25.69], [-4.97, 5.28, 26.47], [-3.3, 2.17, 26.26], [-4.93, 3.51, 26.88], [-3.38, 1.46, 28.19], [-6.34, 5.71, 28.69], [-4.93, 2.92, 29.06], [-0.0, 2.78, 30.6], [-4.95, 1.42, 50.83], [-2.99, 4.28, 49.65], [-3.6, 1.24, 49.65], [-3.31, 5.82, 48.5], [-3.29, 2.77, 48.5], [-4.95, 5.8, 47.4], [-1.65, 5.84, 47.41], [-4.95, 1.26, 46.25], [-1.65, 1.25, 46.23], [-3.3, 4.3, 45.16], [-3.3, 1.25, 45.16], [-3.3, 5.82, 43.98], [-3.3, 2.78, 43.98], [-1.65, 2.78, 42.9], [-4.95, 2.78, 42.9], [-4.95, 1.25, 41.72], [-1.65, 1.25, 41.72], [-3.3, 4.3, 40.65], [-3.3, 1.25, 40.65], [-3.3, 5.82, 39.47], [-3.3, 2.78, 39.47], [-4.95, 5.82, 38.39], [-1.65, 5.82, 38.39], [-4.95, 1.25, 37.21], [-1.65, 1.25, 37.21], [-3.3, 4.3, 36.13], [-3.3, 1.26, 36.14], [-3.3, 5.83, 34.97], [-3.3, 2.77, 34.96], [-1.64, 2.77, 33.89], [-4.96, 2.78, 33.89], [-4.96, 1.26, 32.71], [-1.64, 1.26, 32.7], [-6.59, 1.15, 31.6], [-3.31, 1.28, 31.64], [-3.29, 2.84, 30.49], [-1.65, 4.47, 50.83], [-6.29, 1.24, 49.65], [-0.3, 4.29, 49.65], [-0.01, 2.77, 48.5], [-6.59, 5.82, 48.5], [-1.65, 2.76, 47.4], [-4.95, 2.8, 47.41], [-1.65, 4.3, 46.25], [-4.95, 4.3, 46.23], [-0.0, 1.25, 45.16], [-0.0, 4.3, 45.16], [-0.0, 2.78, 43.98], [-0.0, 5.82, 43.98], [-4.95, 5.82, 42.9], [-1.65, 5.82, 42.9], [-1.65, 4.3, 41.72], [-4.95, 4.3, 41.72], [-0.0, 1.25, 40.65], [-0.0, 4.3, 40.65], [-0.0, 2.78, 39.47], [-0.0, 5.82, 39.47], [-1.65, 2.78, 38.39], [-4.95, 2.78, 38.39], [-1.65, 4.3, 37.21], [-4.95, 4.3, 37.21], [0.0, 1.26, 36.14], [-0.0, 4.3, 36.13], [-0.0, 2.78, 34.97], [0.0, 5.83, 34.97], [-4.95, 5.82, 33.88], [-1.65, 5.83, 33.89], [-1.65, 4.3, 32.75], [-4.95, 4.3, 32.72], [-3.28, 4.33, 31.67], [-0.02, 4.35, 31.66], [-0.15, 5.76, 30.46]], "largest_force_eV_per_A": 0.073}, "notes_on_the_results": {"warnings": ["The slab of GaN carries a field, by which its levels are put 0.46 eV higher at the interface than in its middle. The values are less sure for that.", "Alone, the slab of GaN has states deep in its gap, as a face that isn't fully reconstructed does. Its bare levels, the dipole and the work may therefore be far from a real surface's, and so may the line-up where the crystals hardly bond.", "The joined cell has rearranged, moving an atom of O in CuInO₂ by 1.9 Å, and another search could end elsewhere.", "The crystals have begun to react or mix, and the values include that. These atoms have lost at least half of their shortest bonds to their own crystal, and are bonded to the other: 1 Cu of CuInO₂ (from O to N) and 1 O of CuInO₂ (from Cu to Ga)."]}, "run_times": ["structure search with the learned potential PET-MAD and D3 (144 atoms): 435 s on 16 vCPUs (AMD EPYC).", "r²SCAN+rVV10 potentials and edges of a bulk crystal in our DFT code, 2 runs (2 to 4 atoms): 5 to 6 s each on 16 vCPUs (AMD EPYC).", "HSE06 band edges of a bulk crystal in our DFT code, 2 runs (2 to 4 atoms): 4 to 9 s each on 16 vCPUs (AMD EPYC).", "r²SCAN+rVV10 relaxation of a slab in our DFT code, 5 runs (72 to 144 atoms): 139 to 1,431 s each on 16 vCPUs (Intel Xeon).", "r²SCAN+rVV10 single point of a slab in our DFT code, 5 runs (72 to 144 atoms): 62 to 395 s each on 16 vCPUs (Intel Xeon)."]}